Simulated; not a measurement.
{"reaction": "RuH2(PF3)4 + O → RuH(PF3)4 + OH", "what": "Abstraction in the gas: O takes H from Ru.", "about": "One reaction of two uncharged molecules in the gas. The first is a precursor for atomic layer or chemical vapour deposition, a fragment of one or the product of its earlier exchanges, and the other a co-reactant, etchant, by-product or radical that it may meet. Such reactions run where doses overlap, and are only analogues of those on a surface. The reaction was listed by rule, so the same pair may react faster in another way, and its molecules may never have been made. Each is taken as a monomer, though some, such as BH3 and many of Al's, dimerise. Formulas show which atoms are joined, and no multiple bonds.", "method": {"program": "PySCF 2.15.1, in Gaussian basis sets with density fitting. Elements beyond Kr have scalar-relativistic core potentials, and lighter ones no relativity.", "search": "The learned potential OrbMol-v2 searched each molecule's shapes, conformers and spins. It sought the path from random guesses with the bonds half made, and by drawing the free molecules together, and followed each saddle down on both sides. Isomers of one complex are taken to interconvert freely.", "structures": "The lowest few forms of each molecule and the lowest path's saddles were relaxed in ωB97X-D3(BJ), in def2-TZVP with def2-SVP on C and H. So were that path's intermediates, and the reactants' complex and the deepest one where the potential binds them by over 34 kJ/mol, in one whole spin. That functional also gave the harmonic vibrations (by finite differences), the dipoles, the Mayer bond orders and the Hirshfeld charges, whose free atoms are spherical, spin-restricted Hartree–Fock ones.", "energies": "Single points on those structures in def2-TZVPD, with no counterpoise correction. ωB97M-V is the main method, and each molecule has the spin that is lowest in it. Open shells are unrestricted, and so is a singlet saddle, pair's complex or molecule with a partly filled d shell, where ωB97X-D3(BJ) finds that lower. Those states were tested for stability only in that functional, from which the others start. The d⁰ molecules of Cr, Ru and Os were tested too, unless a doubt says otherwise, but are taken as open shells only where all four functionals prefer that by 8 kJ/mol or more, since exact exchange favours it. Other singlet molecules are restricted and untested. r²SCAN has no exact exchange, and usually puts barriers too low. Spin–orbit coupling is left out, but for the levels of free O, OH and halogen atoms, which are from separate first-order PBE0 runs in our DFT code.", "thermal_terms": "Ideal gases at 1 bar, of rigid rotors with unscaled harmonic vibrations, each in one conformer. The entropy of modes under about 100 cm⁻¹ is damped by Grimme's formula. All the methods share these terms."}, "known_errors": ["Against measurements on small molecules, ωB97M-V missed three of our five marks. Its reaction enthalpies are off by 7 kJ/mol on average (8%) in 27 cases with no transition metal, which passed, and by 20 (24%) in 14 with one, which missed. Its 16 rates of abstraction are off threefold on average, which passed. Its 12 other rates are off twentyfold, and their changes between like cases by 106%, which missed. The worst are its only two of transition metals: Ti(NMe2)4 with NH3 is ten million times too slow, for no known reason, and Fe(CO)4 with H2, which changes spin, 20,000 times too fast. Its 20 activation energies are off by 7 kJ/mol (42%), which missed. In that order CCSD(T), which lacks that Ti case, is off by 6%, 16%, elevenfold, eightfold and 21%. Four more cases have no calculated rate. Nearly all the rates are of silanes and germanes, and none is of Mo, W, Ru, Rh or Ir, nor of an exchange between centres, a silylation, an addition to an oxo or a transfer of O.", "In 47 random cases with a rate, most of them small, a separate search from other random starts gave one over ten times higher in 1 (2%), by 300,000 times, and over ten times lower in 2.", "DFT refines only the potential's lowest saddle for a stage, unless that fails. "], "molecules": {"RuH2(PF3)4": {"spin": "singlet", "reacting_bonds": ["Ru–H 1.63 Å, order 0.80"], "charges_e": ["Ru -0.03"], "dipole_D": 0.09, "symmetry_number": 2}, "O": {"spin": "triplet", "dipole_D": 0.0, "symmetry_number": 1}, "RuH(PF3)4": {"spin": "doublet", "charges_e": ["Ru -0.03"], "dipole_D": 0.43, "symmetry_number": 1}, "OH": {"spin": "doublet", "reacting_bonds": ["O–H 0.98 Å, order 0.99"], "charges_e": ["O -0.17"], "dipole_D": 1.75, "symmetry_number": 1}}, "reaction_enthalpy_at_298_K_kJ_mol": {"ωB97M-V": -104.5, "PW6B95-D3(BJ)": -114.8, "PBE0-D3(BJ)": -116.3, "r²SCAN-D4": -121.9, "range": "17.4 kJ/mol, 15% of their mean size", "signs": "agree"}, "of_which_zero_point_kJ_mol": -0.3, "reaction_entropy_at_298_K_J_mol_K": 27.1, "ωB97M-V_reaction_free_energy_at_1_bar_kJ_mol": {"100 °C": -114.6, "200 °C": -117.3, "300 °C": -119.9, "400 °C": -122.4}, "paths": [{"whole_spin": "triplet", "tries": 128, "path": "The lowest found, which DFT didn't confirm whole, so it has no rate. A lower one may exist.", "stages": [{"no_saddle_in_DFT": "The potential has one between the reactants' complex and the products' complex. Its run crashed, or ran out of time or memory."}], "lowest_complexes_found": [{"what": "the products' complex", "enthalpy_over_the_free_reactants_at_298_K_kJ_mol": {"ωB97M-V": -115.9, "PW6B95-D3(BJ)": -126.1, "PBE0-D3(BJ)": -125.4, "r²SCAN-D4": -134.0, "range": "18.1 kJ/mol, 14% of their mean size", "signs": "agree"}, "entropy_at_298_K_J_mol_K": -78.2, "parting": ["Ru–H 3.09 Å, order 0.00"], "forming": ["O–H 0.98 Å, order 0.96"], "charge_on_the_first_reactants_atoms_e": 0.13, "spin_on_them": 0.99}]}], "run_times": ["search over shapes, conformers and spins, with the learned potential OrbMol-v2, 3 runs (2 to 19 atoms): 9 to 60 s each on 4 vCPUs (Intel Xeon).", "ωB97X-D3(BJ) relaxations and vibrations, and single points in four functionals, in PySCF, 2 runs (18 to 19 atoms): 6,069 to 13,143 s each on 32 vCPUs (AMD EPYC).", "ωB97X-D3(BJ) relaxations and vibrations, and single points in four functionals, in PySCF, 2 runs (1 to 2 atoms): 5 to 7 s each on 4 vCPUs (AMD EPYC).", "search for a reaction's path, with the learned potential OrbMol-v2, 2 runs (20 atoms): 487 to 572 s each on 16 vCPUs (AMD EPYC).", "a saddle search in PySCF, with no result as it passed its time limit: 60,004 s on 32 vCPUs (Intel Xeon).", "a saddle search in PySCF, with no result as it passed its time limit: 60,004 s on 60 vCPUs (AMD EPYC).", "ωB97X-D3(BJ) relaxation of a complex, its vibrations, and single points in four functionals, in PySCF, 2 runs (20 atoms): 32,514 to 45,245 s each on 32 vCPUs (AMD EPYC, Intel Xeon)."]}